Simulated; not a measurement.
{"formula": "NaBa3TaS6", "space_group": "R-3c", "property": "lattice thermal conductivity", "of": {"temperature_K": 300}, "method": {"name": "the phonons' Boltzmann equation with three-phonon, four-phonon and isotope scattering, and wave-like tunnelling between branches, on forces from r²SCAN+rVV10", "program": "The DFT code, phono3py 4.13 and FourPhonon 1.3, with our own scripts for the force constants", "known_error": "In our test of r²SCAN near 300 K on 44 crystals that are bonded in three dimensions, it lay typically 13% above single crystals' measured values and 50% above polycrystals', and one in ten was off by a factor of 2."}, "notes": ["The crystal is taken as perfectly ordered, and any mixing of its elements on one kind of site, as in a solid solution, would usually lower the conductivity, and greatly if their masses differ widely.", "The conductivity is a mean over directions, for the perfect lattice as it is at 0 K, whether or not that survives to this temperature.", "The force constants were fitted to the forces in 64 randomly displaced supercells, with Born charges found by perturbation theory with r²SCAN.", "The strongest bonds set the cubic forces' share, which says little of a loosely held atom.", "The carriers' medians are weighted by the heat that each mode carries, and that of the free path needn't be the product of the other two. These medians follow whichever modes still carry the heat, so more scattering can raise them.", "Branches are counted from the lowest at each wavevector.", "The phonons' mesh has 375 wavevectors, and a listed mode's share of the heat is that of all its equivalent wavevectors together. The modes nearest Γ also stand for the longer waves that the mesh misses, so their shares, and those of the lowest frequencies, depend on the mesh.", "Tunnelling between branches is in the conductivity, and is left out of the shares of the heat and of the medians.", "Wavevectors q are in the reciprocal axes of the conventional cell.", "The values leave out spin–orbit coupling.", "The remaining notes are on the crystal's structure and ground state.", "The gap in r²SCAN+rVV10 is typically 20 to 30% too narrow, by our tests.", "With spin–orbit coupling a gap in r²SCAN+rVV10 is usually too narrow, so it needn't be nearer the real one than the gap without."], "values": {"conductivity_W_per_m_K": 1.7, "conductivity_by_axis_W_per_m_K": {"a": 1.7, "b": 1.7, "c": 1.7}, "isotopically_pure_conductivity_W_per_m_K": 1.7, "conductivity_in_100_nm_grains_W_per_m_K": 1.2, "conductivity_by_axis_within_one_100_nm_grain_W_per_m_K": {"a": 1.2, "b": 1.2, "c": 1.2}, "frequency_below_which_heat_is_carried_in_100_nm_grains_cm-1": {"50%": 44, "90%": 109}, "percent_of_heat_by_the_lowest_three_branches_in_100_nm_grains": 64, "lattice_thermal_diffusivity_mm2_per_s": 1.1, "isochoric_heat_capacity_MJ_per_m3_K": 1.49, "heat_carriers": {"median_free_path_nm": 35, "median_speed_km_per_s": 2.2, "median_lifetime_ps": 15, "percent_of_heat_capacity_that_carries_half_the_heat": 0.54}, "frequency_below_which_heat_is_carried_cm-1": {"50%": 34, "90%": 93}, "percent_of_heat_by_frequency_cm-1": {"0 to 20": 20, "20 to 40": 39, "40 to 60": 21, "60 to 80": 5, "80 to 100": 7, "100 to 120": 2, "120 to 140": 1, "over 140": 5}, "percent_of_heat_by_branch": {"1": 20, "2": 22, "3": 32, "4": 5, "5": 1, "6": 0, "7 to 66": 19}, "modes_that_carry_the_most_heat": [{"branch": 3, "at": "q = (1/5, 0, 0)", "equivalent_wavevectors": 6, "frequency_cm-1": 29, "speed_km_per_s": 4.4, "lifetime_ps": 34, "percent_of_heat": 9.8}, {"branch": 3, "at": "q = (0, 0, 1/5)", "equivalent_wavevectors": 2, "frequency_cm-1": 19, "speed_km_per_s": 4.0, "lifetime_ps": 87, "percent_of_heat": 5.1}, {"branch": 3, "at": "q = (1/5, 0, 1/5)", "equivalent_wavevectors": 6, "frequency_cm-1": 33, "speed_km_per_s": 3.9, "lifetime_ps": 21, "percent_of_heat": 3.9}, {"branch": 3, "at": "q = (0, 1/5, 1/5)", "equivalent_wavevectors": 6, "frequency_cm-1": 35, "speed_km_per_s": 4.1, "lifetime_ps": 19, "percent_of_heat": 3.9}, {"branch": 2, "at": "q = (0, 1/5, 1/5)", "equivalent_wavevectors": 6, "frequency_cm-1": 19, "speed_km_per_s": 2.3, "lifetime_ps": 46, "percent_of_heat": 3.0}, {"branch": 2, "at": "q = (1/5, 0, 0)", "equivalent_wavevectors": 6, "frequency_cm-1": 16, "speed_km_per_s": 2.4, "lifetime_ps": 33, "percent_of_heat": 2.9}, {"branch": 1, "at": "q = (1/5, 0, 1/5)", "equivalent_wavevectors": 6, "frequency_cm-1": 20, "speed_km_per_s": 2.4, "lifetime_ps": 40, "percent_of_heat": 2.7}, {"branch": 1, "at": "q = (1/5, 0, 0)", "equivalent_wavevectors": 6, "frequency_cm-1": 15, "speed_km_per_s": 2.3, "lifetime_ps": 32, "percent_of_heat": 2.5}], "heat_capacity_weighted_anharmonic_linewidth_percent_of_frequency": 3.1, "cubic_forces_at_classical_thermal_displacements_percent_of_harmonic": 19, "four_phonon_percent_of_heat_carrying_phonons_scattering": 5, "tunnelling_percent_of_conductivity": 12}, "structure": {"cell": {"a": 11.891, "c": 14.07}, "sites": [["Na", "6a", 0, 0, 0.25], ["Ba", "18e", 0.3702, 0, 0.25], ["Ta", "6b", 0, 0, 0], ["S", "36f", 0.0242, 0.1789, 0.397]], "relaxed_in": "r²SCAN+rVV10", "starting_structure": "a guess, made by putting other elements into another crystal's structure, and relaxing or resizing it with learned potentials"}, "ground_state": {"method": "r²SCAN+rVV10", "program": "dft", "energy_above_hull_meV_per_atom": 0, "magnetic_order": "none"}, "notes_on_the_results": {"notes": ["The conductivity would be 5% higher without four-phonon scattering, and unchanged in the relaxation-time approximation.", "Our own correction for the longest sound waves, which phono3py's mesh samples poorly, gives 14% of the conductivity.", "The grains' walls are taken to scatter every phonon. The conductivity in grains includes 0.21 W/(m K) of tunnelling, which was calculated again with the walls' scattering added to the modes' widths. The values by axis within one grain include tunnelling.", "Tunnelling isn't calculated again for the mean values without four-phonon scattering and with one isotope of each element, but is held at 0.21 W/(m K).", "By the fitted force constants, the lowest optical mode at Γ is 63 cm⁻¹, with 66% of its kinetic energy on Ba and 29% on Ta; and the lowest mode of the waves that double the cell, at q = (0, 1/2, 1), is 41 cm⁻¹, moving the atoms mostly perpendicular to c, with 56% of its kinetic energy on Ba, 30% on Ta and 14% on S. A mode can be low because its atoms are heavy, so these shares needn't show which atom is held most loosely.", "A separate calculation of its harmonic spectrum, by frozen waves, found no imaginary mode at its own wavevectors."]}, "run_times": {"this_property": ["Drawing of randomly displaced supercells: 2 s on 4 vCPUs (AMD EPYC).", "r²SCAN+rVV10 single point, 68 runs: from 7 s (66 atoms, 4 k-points) to 89 s (110 atoms, 4 k-points) on 16 vCPUs, summing to 20 min.", "r²SCAN DFPT permittivity and Born charges with their ground state (22 atoms, 32 k-points, further k-points of its own for the field's response): 21 s on 16 vCPUs (AMD EPYC).", "phono3py and FourPhonon, phonon Boltzmann transport with three-phonon scattering and randomly sampled four-phonon processes, after a fit of force constants to given forces (22 atoms, 375 three-phonon q-points): 5.0 min on 16 vCPUs (Intel Xeon).", "Together these used 6.8 vCPU-hours."]}}